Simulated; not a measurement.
{"film": "amorphous In–Si oxide (In:Si = 14:1)", "defect": "an oxygen vacancy", "series": "Oxygen vacancies in amorphous In–Si oxide (In:Si = 14:1), from site to site", "method": "Plane-wave PAW DFT in our DFT code, at the one k-point (¼, ¼, ¼) and at the film's own fixed lattice. r²SCAN found the structures, with the middle of a smooth cutoff at 330 eV in the searches and then at 540 eV. HSE06, DD-PBE0 and HISS are single points at those structures, at 510 eV. DD-PBE0 has 1/ε∞ = 0.252 of exact exchange, by the film's calculated ε∞, and HISS is a double range-separated hybrid. An even number of electrons was relaxed without spin, and then tested for a lower magnetic state in r²SCAN, but in the hybrids only at saddles with a narrow gap. \"HSE06, relaxed\" is no single point, but has each structure converged again in HSE06. At each charge DFT relaxed starting structures about the site, and for a full shell that stayed there a learned potential proposed more. The lowest form at the site was taken, which needn't be the lowest in the cell. Where hops were searched, it then settled, step by step, into any lower minimum that it reaches with its electrons kept, either over less than 0.2 eV or, if that minimum is no hop away, by a way no higher than its lowest hop. Values are for the settled form unless they say otherwise. A vacancy lies at that O site of the perfect film which is left over when all O are matched to those by the least movement, so it can move while trapped electrons stay on some of the same metals. An ionised one often settles at another site, and its main level then includes that move. Annealing, which wasn't done, would let an ionised one find lower sites and the glass close up further about it, and so raise its levels. Where no other start held two electrons, some moved metals or an O by 1 to 3 Å to make room for them, and how fast such a form arises is unknown. A hop moves an O or H by over 1.5 Å to another site, or changes what an H is bonded to. It keeps any trapped electrons at every minimum and saddle on its way, and in r²SCAN has a barrier back of at least 0.15 eV. Its barrier is r²SCAN's highest saddle over the start, with no zero-point energy or correction for images. Where it has several, those within 0.1 eV of that one were tested too, and some lower ones, as where its prefactor is large. Its rate adds the waiting time over any of them that lengthens the wait by a quarter or more in some method. An untested one may still be the slowest. A rate is along that one way, and counts no time in any minimum but the start. A hop's end may fall further. A single hop may be undone, so these aren't the activation energies of diffusion. Climbing-image nudged elastic bands (NEBs) ran towards the likeliest neighbouring minima. A saddle was sought at each hump, and any that converged was relaxed down both sides, until saddles, or NEBs with no hump, joined the two ends, or a few rounds had run. The lowest hops found are given, with each sort of end in turn. Rates are from harmonic transition-state theory with quantum modes and no thermal expansion, times Skodje and Truhlar's tunnelling factor for a parabolic barrier. A prefactor is one saddle's rate divided by exp(−barrier/kT), so it includes the zero-point energy, which the barrier leaves out. Every method's rate has r²SCAN's prefactor, in which any other mode within 15 cm⁻¹ of zero counts as 15. The modes are the whole cell's, at the lower cutoff. Structures and charges are r²SCAN's. A metal counts as bonded to O and to H within 2.65 and 2.45 Å for In and 2.15 and 1.95 Å for Si. A bond to O is broken or made if it passes that by 0.15 Å on both sides. Coordinates are in Å from the O, the vacant site, the H or the middle of two H.", "film's_making": "The film is modelled by 6 cubic and periodic cells of 152 atoms, with no surface and no hydrogen of their own. They're fully oxidised (In at +3, Si at +4), so no cation dopes them, and they have no carriers. A learned potential cooled each from a melt, at 30 K/ps from 1,900 to 700 K, at no pressure. Its cations began mixed at random, and cells so small can't show whether they would separate. 1 more of this film's cells was dropped for beginning to crystallise. r²SCAN relaxed the cells to zero pressure, though a cube keeps a shear stress, mostly of 1 to 2 GPa, and aged them: it put a vacancy (neutral, and +2) or a proton at each O, or a hydride beside each metal atom, relaxed, undid that and relaxed again, and kept forms that were over 0.04 eV lower with no O–O or metal–metal bond. A wider search can still find lower ones. A sputtered or ALD film isn't made so, and its structure may differ.", "known_errors": "A random sample of defects was repeated, across some tens of amorphous oxides of In or Sn with various other cations. At the same structures, 55 r²SCAN barriers differed in VASP by 0.04 eV (root mean square; 5% of their mean). Against the RPA at the same structures, 227 barriers differed by 14% of their mean in r²SCAN, 8% in HSE06, 7% in DD-PBE0 and 18% in HISS (root mean squares). On average r²SCAN's were 7% lower, and HISS's 7% higher. The following tests are of the same methods in amorphous In–Ga–Zn oxides, and not in this film. At 34 sites r²SCAN's search was repeated with twice the effort and another seed. Of their 50 lowest barriers, 37 stayed within 0.05 eV. The rest moved by a median of 24%, and three several-fold, mostly as the defect began in another form. At the full cutoff and with opposite finite differences, 12 hops' r²SCAN prefactors moved by 0.08 of a decade (root mean square; 20%), but the harmonic approximation itself wasn't tested. Converged again in cells eight times as large, in r²SCAN at the lower cutoff, 61 barriers moved by 0.10 eV (root mean square; 12% of their mean), and most where the defect rearranges the film widely. Nine more had saddles whose filled level lay over r²SCAN's conduction edge or within 0.3 eV of it, and at least four of those ionised. Even with their electrons kept at the defect, the nine fell by 25% on average (17% in HSE06 at those structures), and two by over 75%. ", "lab_check": "Nothing that this method gives for defects in this film has been checked against measurements. Against six measured amorphous oxides with Sn or Mg, HSE06's gaps were on average 31% too narrow, and HISS's and DD-PBE0's 12 and 15% off (root mean squares). What follows is of the same method in oxides of In, Ga and Zn alone. We found no measured barrier or rate that is known to be this defect's, so these values are unchecked. Models of films' anneals and transistors' drift that were built on like calculations have missed their tests against measurements.", "cell": {"atoms": "In56 Si4 O92", "side_Å": 12.58, "film's_density_g/cm³": 6.66}, "site": "cell 4, site 147 (In2Si), an O that was chosen at random, apart from its cell's others", "charges": [{"charge": "+2", "start": {"vacant_O_site_in_the_perfect_film": {"its_metals_(and_how_many_O_each_has)": "Si at 1.65 Å (4 O), In at 2.15 Å (5 O), In at 2.19 Å (6 O)", "Bader_charge_e": -1.51, "electron's_potential_energy_over_the_mean_at_O_eV": -0.41}}, "search": "11 relaxations at neighbouring places, 26 NEBs and 29 saddles", "hops": [{"hop": "the vacancy moves", "saddles_on_the_way": 1, "film's_change": {"furthest_move": "O by 1.75 Å", "move_over_0.5_Å": "6 O and 3 In", "bonds_broken": "6 In–O", "bonds_made": "4 In–O"}, "saddle": {"its_unstable_mode_moves_most": "O", "moving_O's_metals": "In at 2.03 Å (4 O), In at 2.06 Å (5 O)", "atoms_within_3.5_Å_of_the_moving_O_xyz": "O 0.00 0.00 0.00; In -1.88 -0.30 0.71; In 1.03 1.50 -0.98; In 1.02 0.60 2.47; O 0.64 -1.45 2.26; O 1.99 1.82 0.89; O -0.90 2.53 -1.01; In -0.70 -2.30 -1.76; O -2.14 -2.16 -0.17; O 0.87 -3.01 -0.62; O 1.01 0.66 -2.98; In 1.99 -2.44 1.01; O -3.33 0.45 -0.76", "imaginary_wavenumber_cm⁻¹": 155}, "end": {"metals_about_the_emptied_site": "In3"}, "end_over_the_start_eV": {"r²SCAN": 0.1, "HSE06": -0.02, "DD-PBE0": -0.02, "HISS": -0.14, "HSE06, relaxed": -0.01}, "barrier_eV": {"r²SCAN": 0.5, "HSE06": 0.43, "DD-PBE0": 0.44, "HISS": 0.41, "HSE06, relaxed": 0.44}, "barrier's_range_across_methods": {"eV": 0.08, "percent_of_their_mean": 19}, "zero-point_change_eV": 0.01, "rates": {"100 °C": {"prefactor_THz": 0.82, "log10_of_the_rate_per_second": {"r²SCAN": 5.2, "HSE06": 6.1, "DD-PBE0": 6.0, "HISS": 6.4, "HSE06, relaxed": 5.9}, "range_in_decades": 1.1}, "250 °C": {"prefactor_THz": 0.87, "log10_of_the_rate_per_second": {"r²SCAN": 7.2, "HSE06": 7.8, "DD-PBE0": 7.7, "HISS": 8.0, "HSE06, relaxed": 7.7}, "range_in_decades": 0.8}, "400 °C": {"prefactor_THz": 0.89, "log10_of_the_rate_per_second": {"r²SCAN": 8.2, "HSE06": 8.7, "DD-PBE0": 8.7, "HISS": 8.9, "HSE06, relaxed": 8.6}, "range_in_decades": 0.6}}}, {"hop": "the vacancy moves", "saddles_on_the_way": 5, "at_the_highest": "a rearrangement on the way", "film's_change": {"furthest_move": "O by 2.95 Å", "move_over_0.5_Å": "6 O and 2 In", "bonds_broken": "10 In–O", "bonds_made": "7 In–O"}, "saddle": {"its_unstable_mode_moves_most": "O", "moving_O's_metals": "In at 2.05 Å (5 O), In at 2.09 Å (4 O), In at 2.17 Å (5 O)", "atoms_within_3.5_Å_of_the_moving_O_xyz": "O 0.00 0.00 0.00; In 0.89 1.61 0.89; In -1.87 0.25 -0.90; In 1.49 -1.15 -1.07; O 0.45 -0.04 -2.68; O -2.63 0.07 0.99; O 2.04 -1.84 0.93; O -0.28 1.33 2.69; In 0.34 -2.19 2.11; O 1.82 2.51 -0.87; O -2.23 -1.53 -1.90; O 2.86 1.18 1.37", "imaginary_wavenumber_cm⁻¹": 90}, "end": {"metals_about_the_emptied_site": "In4"}, "end_over_the_start_eV": {"r²SCAN": 0.58, "HSE06": 0.59, "DD-PBE0": 0.59, "HISS": 0.7, "HSE06, relaxed": 0.58}, "barrier_eV": {"r²SCAN": 0.91, "HSE06": 0.89, "DD-PBE0": 0.89, "HISS": 0.93, "HSE06, relaxed": 0.91}, "barrier's_range_across_methods": {"eV": 0.04, "percent_of_their_mean": 4}, "zero-point_change_eV": 0.0, "other_saddles_that_slow_it": [{"over_r²SCAN's_highest_eV": {"r²SCAN": -0.08, "HSE06": -0.06, "DD-PBE0": -0.06, "HISS": -0.03}, "imaginary_wavenumber_cm⁻¹": 47, "zero-point_change_eV": -0.02, "prefactor_THz": {"100 °C": 4.1, "250 °C": 4.0, "400 °C": 3.9}}], "rates": {"100 °C": {"prefactor_THz": 2.2, "log10_of_the_rate_per_second": {"r²SCAN": 0.0, "HSE06": 0.3, "DD-PBE0": 0.2, "HISS": -0.3, "HSE06, relaxed": 0.0}, "range_in_decades": 0.6}, "250 °C": {"prefactor_THz": 2.2, "log10_of_the_rate_per_second": {"r²SCAN": 3.5, "HSE06": 3.7, "DD-PBE0": 3.7, "HISS": 3.3, "HSE06, relaxed": 3.5}, "range_in_decades": 0.4}, "400 °C": {"prefactor_THz": 2.2, "log10_of_the_rate_per_second": {"r²SCAN": 5.4, "HSE06": 5.6, "DD-PBE0": 5.6, "HISS": 5.2, "HSE06, relaxed": 5.5}, "range_in_decades": 0.4}}, "notes": ["Its rates count the other saddle given too, while the barrier and the prefactor beside them are those of r²SCAN's highest alone. A height over it is from single points at both saddles, as the search left them, with spin tested only at a narrow gap. Relaxed HSE06 takes HSE06's."]}, {"hop": "the vacancy moves", "saddles_on_the_way": 1, "film's_change": {"furthest_move": "O by 1.85 Å", "move_over_0.5_Å": "3 O", "bonds_broken": "4 In–O", "bonds_made": "3 In–O"}, "saddle": {"its_unstable_mode_moves_most": "O", "moving_O's_metals": "In at 1.99 Å (5 O), In at 2.04 Å (5 O)", "atoms_within_3.5_Å_of_the_moving_O_xyz": "O 0.00 0.00 0.00; In 0.36 -0.72 1.82; In 0.20 -0.03 -2.03; In -1.91 -1.93 -0.06; O -1.53 1.27 -2.05; O -1.40 -1.49 -2.03; O -0.20 -2.73 1.09; O 0.66 1.57 2.42; O -0.54 3.03 -0.22; In 1.48 2.66 0.73; O 2.37 -1.01 1.91; O 1.72 1.32 -2.44; Si -1.85 2.58 -1.10", "imaginary_wavenumber_cm⁻¹": 172}, "end": {"metals_about_the_emptied_site": "In4"}, "end_over_the_start_eV": {"r²SCAN": 0.8, "HSE06": 0.78, "DD-PBE0": 0.78, "HISS": 0.8, "HSE06, relaxed": 0.77}, "barrier_eV": {"r²SCAN": 1.07, "HSE06": 1.03, "DD-PBE0": 1.04, "HISS": 1.01, "HSE06, relaxed": 1.04}, "barrier's_range_across_methods": {"eV": 0.06, "percent_of_their_mean": 5}, "zero-point_change_eV": 0.01, "rates": {"100 °C": {"prefactor_THz": 3.1, "log10_of_the_rate_per_second": {"r²SCAN": -1.9, "HSE06": -1.5, "DD-PBE0": -1.5, "HISS": -1.2, "HSE06, relaxed": -1.6}, "range_in_decades": 0.8}, "250 °C": {"prefactor_THz": 3.4, "log10_of_the_rate_per_second": {"r²SCAN": 2.2, "HSE06": 2.6, "DD-PBE0": 2.5, "HISS": 2.8, "HSE06, relaxed": 2.5}, "range_in_decades": 0.5}, "400 °C": {"prefactor_THz": 3.5, "log10_of_the_rate_per_second": {"r²SCAN": 4.5, "HSE06": 4.8, "DD-PBE0": 4.8, "HISS": 5.0, "HSE06, relaxed": 4.7}, "range_in_decades": 0.4}}}]}, {"charge": "0", "start": {"vacant_O_site_in_the_perfect_film": {"its_metals_(and_how_many_O_each_has)": "Si at 1.65 Å (4 O), In at 2.15 Å (5 O), In at 2.19 Å (6 O)", "Bader_charge_e": -1.51, "electron's_potential_energy_over_the_mean_at_O_eV": -0.41}, "trapped_electrons": {"of_the_highest_filled_level": "Si with 3 O has 18% (and gains 0.79 e), In with 4 O has 16% (and gains 0.52 e)", "closest_of_those_metals": "Si–In at 2.82 Å, against 3.43 in the perfect film"}}, "search": "12 relaxations at neighbouring places, 17 NEBs and 19 saddles", "ionising": "It can give electrons to the conduction band. In r²SCAN the lowest such way found has its top 0.33 eV over the start. That is only an upper bound, and has no rate, since the band lies well over its true edge at this k-point. That way is lower than any hop that was found at this charge, so in r²SCAN it would probably ionise first.", "hops": [{"hop": "the vacancy moves", "saddles_on_the_way": 1, "film's_change": {"furthest_move": "O by 2.74 Å", "move_over_0.5_Å": "2 O and 1 In", "bonds_broken": "5 In–O", "bonds_made": "4 In–O and 1 Si–O"}, "saddle": {"its_unstable_mode_moves_most": "O", "moving_O's_metals": "In at 2.10 Å (5 O), In at 2.16 Å (6 O), In at 2.53 Å (6 O)", "atoms_within_3.5_Å_of_the_moving_O_xyz": "O 0.00 0.00 0.00; In 1.52 1.20 0.82; In -1.90 0.92 -0.47; Si 0.79 0.39 -2.08; In -0.38 -1.99 1.51; O -0.70 1.05 -2.28; O 1.91 1.37 -1.46; O 1.84 -1.79 1.47; O -0.24 -3.09 -0.21; O -2.83 -0.90 -1.33; O 1.31 1.19 2.95; In 3.00 -1.64 -0.39; O -1.45 3.14 0.02; O -3.05 1.00 1.34; O -1.31 -0.98 3.08; O 3.43 0.42 0.53", "imaginary_wavenumber_cm⁻¹": 220}, "end": {"trapped_electrons": {"of_the_highest_filled_level": "In with 3 O has 26% (and gains 0.71 e), In with 5 O has 14% (and gains 0.38 e)", "closest_of_those_metals": "In–In at 3.15 Å, against 3.57 in the perfect film"}, "metals_about_the_emptied_site": "In3"}, "end_over_the_start_eV": {"r²SCAN": -1.53, "HSE06": -1.61, "DD-PBE0": -1.6, "HISS": -1.74, "HSE06, relaxed": -1.61}, "barrier_eV": {"r²SCAN": 0.51, "HSE06": 0.55, "DD-PBE0": 0.59, "HISS": 0.74, "HSE06, relaxed": 0.53}, "barrier's_range_across_methods": {"eV": 0.23, "percent_of_their_mean": 39}, "zero-point_change_eV": -0.02, "rates": {"100 °C": {"prefactor_THz": 61.0, "log10_of_the_rate_per_second": {"DD-PBE0": 5.8, "HISS": 3.8, "HSE06, relaxed": 6.7}, "range_in_decades": 2.9}, "250 °C": {"prefactor_THz": 59.0, "log10_of_the_rate_per_second": {"DD-PBE0": 8.0, "HISS": 6.6, "HSE06, relaxed": 8.7}, "range_in_decades": 2.1}, "400 °C": {"prefactor_THz": 58.0, "log10_of_the_rate_per_second": {"DD-PBE0": 9.3, "HISS": 8.2, "HSE06, relaxed": 9.8}, "range_in_decades": 1.6}}, "notes": ["At the saddle, in r²SCAN and HSE06, the highest filled level lies over the conduction edge or within 0.3 eV of it, so in a larger cell the band may take its electrons."]}], "notes": ["The search went on past any minimum in which its electrons stayed on the same two metals, or in the same lone pair of a Sn, Sb or Ge, and counted that as its own site."]}], "note_on_the_runs": "A run of rough relaxations has up to four, with the time of all and the steps of the longest.", "run_times": ["rough r²SCAN relaxations of a search, in our DFT code, 6 runs (151 atoms): 340 to 1,326 s each on 4 vCPUs (AMD EPYC, Intel Xeon).", "rough r²SCAN bands, with their saddles and descents, in our DFT code, 43 runs (151 atoms): 127 to 6,273 s each on 4 vCPUs (AMD EPYC, Intel Xeon).", "r²SCAN saddle search and single point, in our DFT code, 5 runs (151 atoms): 237 to 542 s each on 8 vCPUs (AMD EPYC, Intel Xeon).", "single points in HSE06, DD-PBE0, HISS, with the search for lower states, in our DFT code, 8 runs (151 atoms): 38 to 94 s each on one H100.", "HSE06 saddle search and single point, in our DFT code, 4 runs (151 atoms): 33 to 37 s each on one H100.", "r²SCAN relaxation and single point, in our DFT code, 4 runs (151 atoms): 119 to 583 s each on 8 vCPUs (AMD EPYC, Intel Xeon).", "HSE06 relaxation and single point, in our DFT code, 4 runs (151 atoms): 19 to 22 s each on one H100.", "the whole cell's rough r²SCAN force constants, by finite differences, in our DFT code, 9 runs (151 atoms): 129 to 164 s each on one H100.", "single points in r²SCAN, HSE06, DD-PBE0, HISS, with the search for lower states, in our DFT code, 4 runs (151 atoms): 36 to 42 s each on one H100."]}